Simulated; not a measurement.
{"formula": "Fr2NbAt6", "space_group": "I4/mmm", "property": "magnetic ground state among collinear orders", "method": {"name": "r²SCAN+rVV10", "program": "dft", "known_error": "On insulators without a U in our tests, it told rightly whether a magnet has a net moment or is an antiferromagnet in 124 of 135, missed measured ordered moments by 0.4 μB on average, and gave an order to 9 of 22 that really have none."}, "notes": ["The moments are spins alone, and a site's is that within a sphere whose radius is about 0.4 of its atom's shortest bond.", "The values with spin–orbit coupling rest on a further run, with no atom moved and the spins started along c. All the others leave it out.", "Nearly all the compounds of At and Fr from which the hull is built are copies of like elements' compounds, so a missing competing phase is likelier than usual.", "Spin–orbit coupling, left out unless a result names it, is strong in At. In our r²SCAN tests it raised four astatides' formation energies by 0.2 eV per At atom, lowered KAtF₄'s by as much, and narrowed the astatides' gaps by up to 0.9 eV.", "The ground state's band edges weren't searched for again with spin–orbit coupling, so its gap with that may be too wide. The ground state's two gaps alone don't show whether spin–orbit coupling has inverted the bands."], "caution": "Some of these results are doubtful; see the notes after them.", "structure": {"cell": {"a": 8.545, "c": 11.36}, "sites": [["Fr", "4d", 0, 0.5, 0.25], ["Nb", "2a", 0, 0, 0], ["At", "4e", 0, 0, 0.2531], ["At", "8h", 0.2426, 0.2426, 0]], "relaxed_in": "r²SCAN+rVV10", "starting_structure": "a guess, made by putting other elements into another crystal's structure, with its cell estimated from like compounds, by learned potentials and a fit to DFT's volumes"}, "values": {"magnetic_order": "antiferromagnetic", "kind_of_order_is_decided_in_this_method": true, "net_moment_μB_per_formula_unit": 0.0, "site_moments_μB": {"Nb": [0.82, -0.82]}, "with_spin_orbit": {"sizes_of_spin_moments_μB": {"Nb": 0.9}}, "without_it_on_the_same_k_points": {"sizes_of_spin_moments_μB": {"Nb": 0.82}}, "list_of_orders_from_another_structure_or_filling": [{"order": "the ground state's order (spins opposed in 2/3 of the Nb–Nb pairs at 8.34 Å)", "energy_meV_per_magnetic_atom": -26}, {"order": "parallel spins", "energy_meV_per_magnetic_atom": 0}, {"order": "spins opposed in half of the Nb–Nb pairs at 8.34 Å", "energy_meV_per_magnetic_atom": 0.4}, {"order": "no moments", "energy_meV_per_magnetic_atom": 237}]}, "ground_state": {"method": "r²SCAN+rVV10", "program": "dft", "energy_above_hull_meV_per_atom": 0}, "notes_on_the_results": {"notes": ["By their coarse meshes of k-points, the list's energies can be several meV off.", "The crystal's relaxation began in space group Fm-3m with 9 atoms in the primitive cell, and didn't keep that symmetry.", "Spins are opposed in all of the Nb–Nb pairs at 8.29 Å and in none at 8.55 Å. The spins form alternating (001) layers, 5.7 Å apart. In the usual cubic axes of the undistorted crystal, they are (100) layers. With its spins parallel, the net moment is 1.00 μB per formula unit, which counts the spin outside the spheres too.", "This is the lowest state found from four collinear starts. The list's distances and energies, per Nb, are from rougher runs with fewer k-points, on the structure to which parallel spins first relaxed. With the two compared states relaxed and with the full k-points, this state lies 1.9 meV per Nb below parallel spins.", "Parallel spins gain 54 meV per Nb by a distortion that changes the crystal's symmetry, to which an opposed order led, and the comparison allows for that.", "The list is from before parallel spins gained 54 meV per Nb, so its differences hold much of that gain, and aren't couplings of the spins.", "Calculated moments can open a gap as narrow as this crystal's in one that is really a metal, as r²SCAN's do in TaSe₂, though a real gap may also be wider."]}}